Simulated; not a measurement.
{"series": "Single impacts of Ar at 25 eV on fluorinated monoclinic HfO₂(-111), with 18.3 F per nm², at 30° from the normal", "what_changes": "the aim, and with it the azimuth", "about": "These values are gathered from the members' own records, and the series may have further members that aren't given here. A pair of members is compared in the methods that have both. The methods disagree on it if two put it in opposite orders, each by more than any stated margin, and it's otherwise too close to tell if one is within that margin. Signs are counted likewise. A percentage is null where the mean size is within the margin. Agreement between methods doesn't show that they're right.", "quantities": [{"quantity": "the share of its energy that the projectile takes away, in %", "methods_and_checks": ["Each value is from one trajectory of a neutral atom into a slab at rest, by Born–Oppenheimer dynamics in VASP in the functional that is named. It hasn't been checked against measurements. The periodic cells are small, which can change what leaves and the damage. Such cells were tested against much larger ones with Ar, on a learned potential. Where either cell lost an atom off its top, both lost as many in about 70%. The counts of broken bonds differed by 28% of their mean. Bonds are judged by distance."], "members": [{"member": "point 1 of an evenly scattered sequence", "note": "In r²SCAN: The Ar is reflected, and keeps 2.78 eV (11.1% of its energy). Nothing else leaves within 252 fs. Once relaxed, atoms of the slab that have moved by over 1 Å: 2 F (the deepest began 1.0 Å above the host's top), of which 1 took a like atom's place. The furthest move is 2.32 Å. Bonds between its remaining atoms that are broken: 2 Hf–F. New ones: 3 Hf–F and 1 Hf–O (2.15 to 2.86 Å).", "r²SCAN": 11.1}, {"member": "point 2 of an evenly scattered sequence", "note": "In r²SCAN: The Ar is reflected, and keeps 3.35 eV (13.4% of its energy). Nothing else leaves within 465 fs. No bond is left broken or new. Its own record lists a doubt.", "r²SCAN": 13.4}]}, {"quantity": "the projectile's greatest depth beneath the host's highest atom, in Å", "methods_and_checks": ["Each value is from one trajectory of a neutral atom into a slab at rest, by Born–Oppenheimer dynamics in VASP in the functional that is named. It hasn't been checked against measurements."], "members": [{"member": "point 1 of an evenly scattered sequence", "r²SCAN": -1.04}, {"member": "point 2 of an evenly scattered sequence", "note": "Its own record lists a doubt.", "r²SCAN": -1.68}]}, {"quantity": "the greatest kinetic energy of any of the slab's atoms, in eV", "methods_and_checks": ["Each value is from one trajectory of a neutral atom into a slab at rest, by Born–Oppenheimer dynamics in VASP in the functional that is named. It hasn't been checked against measurements."], "members": [{"member": "point 1 of an evenly scattered sequence", "r²SCAN": 6.85}, {"member": "point 2 of an evenly scattered sequence", "note": "Its own record lists a doubt.", "r²SCAN": 7.88}]}, {"quantity": "the potential energy at the step with the greatest force on the projectile, in eV", "methods_and_checks": ["Single points in VASP on structures from one r²SCAN trajectory for each member, counted from the slab at rest and the projectile far away. All the methods share those structures, and what an impact leaves is partly chance, so their agreement doesn't make a jump between members a trend. No such energy has been checked against a measurement."], "members": [{"member": "point 1 of an evenly scattered sequence", "r²SCAN": 9.79, "r²SCAN+rVV10": 9.56, "PBEsol": 9.23, "RPBE": 10.85}, {"member": "point 2 of an evenly scattered sequence", "note": "Its own record lists a doubt.", "r²SCAN": 6.81, "r²SCAN+rVV10": 6.65, "PBEsol": 6.41, "RPBE": 7.35}], "agreement": {"margin": 0.2, "all methods": {"on_each_member's_sign": {"agree": 2, "disagree": 0}, "on_each_pair's_order": {"agree": 1, "disagree": 0}}, "r²SCAN+rVV10 against r²SCAN": {"on_each_member's_sign": {"agree": 2, "disagree": 0}, "on_each_pair's_order": {"agree": 1, "disagree": 0}, "mean_difference": -0.195, "mean_absolute_difference_as_percent_of_the_mean_size": 2.3, "mean_absolute_difference_in_changes_between_members_as_percent_of_their_mean_size": 2.3}, "PBEsol against r²SCAN": {"on_each_member's_sign": {"agree": 2, "disagree": 0}, "on_each_pair's_order": {"agree": 1, "disagree": 0}, "mean_difference": -0.48, "mean_absolute_difference_as_percent_of_the_mean_size": 5.8, "mean_absolute_difference_in_changes_between_members_as_percent_of_their_mean_size": 5.4}, "RPBE against r²SCAN": {"on_each_member's_sign": {"agree": 2, "disagree": 0}, "on_each_pair's_order": {"agree": 1, "disagree": 0}, "mean_difference": 0.8, "mean_absolute_difference_as_percent_of_the_mean_size": 9.6, "mean_absolute_difference_in_changes_between_members_as_percent_of_their_mean_size": 17.4}}}]}